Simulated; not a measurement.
{"formula": "Ti2Pt2Ag", "space_group": "P4/mbm", "property": "magnetic ground state among collinear orders", "method": {"name": "r²SCAN", "program": "dft", "known_error": "On metals with no moment on V to Ni or in an f shell in our tests, it told rightly whether a magnet has a net moment or is an antiferromagnet in 4 of 7, gave moments to 7 of 18 that have no magnetic order, and made weak magnets' moments several times too large. Its competing phases and elements may have used any of our builds. Put on one zero, their energies agreed within 0.13 meV per atom in nine of ten, but about one magnetic run in fifty ended in another state."}, "notes": ["The moments are spins alone, and a site's is that within a sphere whose radius is about 0.4 of its atom's shortest bond.", "The values with spin–orbit coupling rest on a further run, with no atom moved and the spins started along c. All the others leave it out.", "The polarisation is averaged over about 0.1 eV."], "caution": "Some of these results are doubtful; see the notes after them.", "structure": {"cell": {"a": 7.597, "c": 2.854}, "sites": [["Ti", "4g", 0.1623, 0.6623, 0], ["Pt", "4h", 0.3662, 0.8662, 0.5], ["Ag", "2b", 0, 0, 0.5]], "relaxed_in": "r²SCAN", "starting_structure": "a guess, made by putting other elements into a known structure and scaling its cell"}, "values": {"magnetic_order": "ferromagnetic", "kind_of_order_is_decided_in_this_method": false, "net_moment_μB_per_formula_unit": 0.4, "magnetisation_T": 0.057, "site_moments_μB": {"Ti": 0.17}, "spin_polarisation_at_fermi_level_percent": 35, "with_spin_orbit": {"sizes_of_spin_moments_μB": {"Ti": 0.15}, "net_spin_moment_μB_per_formula_unit": 0.35}, "without_it_on_the_same_k_points": {"sizes_of_spin_moments_μB": {"Ti": 0.16}, "net_spin_moment_μB_per_formula_unit": 0.38}, "list_of_orders": [{"order": "parallel spins (0.1 μB on Ti)", "energy_meV_per_magnetic_atom": 0}, {"order": "no moments", "energy_meV_per_magnetic_atom": 4.6}]}, "ground_state": {"method": "r²SCAN", "program": "dft", "energy_above_hull_meV_per_atom": 63}, "notes_on_the_results": {"notes": ["By their coarse meshes of k-points, the list's energies can be several meV off.", "The crystal's relaxation moved far from the starting structure.", "The magnetic order is undecided, since the lowest states are too close to rank with confidence. One of them has no moments, and the values are for another. DFT often gives a metal weak moments that the real one lacks, so this one's may not be real.", "This is the lowest state found from seven collinear starts. The list's distances and energies, per Ti, are from rougher runs with fewer k-points, on the structure relaxed from parallel spins. With the two compared states relaxed and with the full k-points, the best other state lies 2.7 meV per Ti higher."]}}